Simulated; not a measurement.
{"property": "nucleation of a metal on a surface: a small cluster, flat against heaped", "metal": "Ta", "atoms": 3, "substrate": "Ru(0001)", "series": ["Ta clusters on Ru(0001), by the number of atoms", "Clusters of 3 atoms on Ru(0001), by the metal", "Clusters of 3 Ta atoms, by the substrate"], "slab": "The slab was cut from the bulk crystal, and its lowest 32 atoms are held. Its cell has 64 atoms.", "method": "Plane-wave PAW DFT, with a dipole correction, a 3×3 k-mesh and 0.15 eV of Gaussian smearing, from which the energies are extrapolated to none. r²SCAN+rVV10 (cutoff 450 eV) chose the structures. RPBE (420 eV) and PBEsol (420 eV) relaxed those again wherever they give a value, with no wider search. Each of these has its own lattice constant, with r²SCAN+rVV10's c/a. In the DFT code each final energy had a search for lower electronic states with collinear spins, which doesn't try every magnetic order. There is no spin–orbit, zero-point or thermal term, and no vibrations were calculated. The free atom is in each method's lowest state, which needn't be the real atom's.", "search": "The learned potentials PET-MAD-S v1.6.0 and PET-OMat-S v1.0.0 (with D3) relaxed 200 random, grown and altered starts, and any that split or came within 4.3 Å of its periodic image was dropped. r²SCAN+rVV10 at 450 eV on a 2×2 k-mesh shifted off Γ began to relax 7 of their low structures, and went on with 1, of which 1 had the full settings. A potential also chose some of the relaxations' steps, but every structure here ends on DFT's own forces (at most 0.06 eV/Å, or 0.08 in the other relaxed methods).", "definitions": "A cluster is heaped if an atom sits on top of others, or stands over 1.2 Å above one and clearly further from the slab, so an upright one counts. Any other is called flat, and can be tilted, puckered or even three-dimensional. Either may be a saddle. One under which a bond of the slab has parted counts apart, as reacted. Reactions, alloying and defects weren't searched for. But for their difference, the energies are of the lower of flat and heaped, and a positive binding is a gain.", "known_errors": "This method missed our own marks against measurements. In r²SCAN+rVV10, dimers' binding on metals had a median error of 47% (0.09 eV; always guessing the measured median gives 34%), too strong in 6 of 14, with the right sign in 10 of 11 changes over 0.1 eV. Lone atoms' binding, nearly all on metals, had a median error of 26% (0.53 eV; always guessing the measured median gives 15%), too strong in 21 of 26, with the right sign in 48 of 62 changes over 0.1 eV. Whether the flat cluster of six is the lower gave the observed wetting in 50 of 59 pairs, and wrongly said 'wets' in 9 and 'does not wet' in 0, while guessing that metals alone are wetted gets 50. No nitride, silica or passivated face was among these. A search of twice the effort from another seed, on 25 random pairs of this sort, ended over 0.1 eV lower for 8 of 129 structures and as much higher for 1 (by at most 1.2 eV, or 11% of that one's binding against free atoms). It found 6 forms that the first hadn't, and missed 3. With a denser mesh (and a metal one layer thicker) or a wider sheet, the binding per atom of 12 clusters of four against free atoms moved by at most 0.09 eV (2%). Heaped less flat moved by at most 0.11 eV (10% of its mean size), but for one case whose new search missed the lowest heap, by 2.0 eV.", "energies_eV": {"binding per atom, against lone adatoms": {"r²SCAN+rVV10": -0.09, "RPBE": -0.08, "PBEsol": -0.08}, "binding of the last atom, against a lone adatom": {"r²SCAN+rVV10": -0.05, "RPBE": -0.05, "PBEsol": -0.05}, "energy per atom over the bulk metal": {"r²SCAN+rVV10": 0.34, "RPBE": 0.34, "PBEsol": 0.39}, "binding per atom, against free atoms": {"r²SCAN+rVV10": 7.96, "RPBE": 7.13, "PBEsol": 8.55}}, "agreement_on_the_sign": {"binding per atom, against lone adatoms": "all 3 methods agree"}, "forms_not_found": {"heaped": "The potentials' search gave no heaped structure, so DFT tried none."}, "structures_in_r²SCAN+rVV10": {"surface_cell_ang": [[10.79, 0.0], [5.39, 9.34]], "flat": {"shape": "planar", "raised_atoms": 0, "distances_between_neighbours_ang": [3.09, 3.09, 3.09], "each_atom's_nearest_in_the_slab_ang": ["Ru 2.36, Ru 2.44, Ru 2.44", "Ru 2.36, Ru 2.44, Ru 2.44", "Ru 2.36, Ru 2.44, Ru 2.44"], "heights_over_the_clean_slab's_highest_atom_but_H_ang": [1.93, 1.93, 1.93], "largest_move_of_a_slab_atom_but_H_ang": 0.22, "bader_charge_e": 2.3, "atoms'_Hirshfeld_moments_muB": [0.0, 0.0, 0.0], "moment_of_the_cell_muB": 0.0, "work_function_eV": 3.41, "binding_within_the_cluster_lifted_off_and_frozen_eV": 5.18, "binding_of_that_frozen_cluster_to_the_slab_eV": 18.71, "distance_to_its_periodic_image_ang": 7.7, "atoms_from_its_middle_ang": ["Ta 1.55 -0.89 0.00", "Ta -1.55 -0.89 0.00", "Ta 0.00 1.79 0.00"], "nearest_slab_atoms_ang": ["Ru 0.00 3.22 -1.87", "Ru 2.79 -1.61 -1.87", "Ru -2.79 -1.61 -1.87", "Ru -1.42 0.82 -1.73", "Ru 1.42 0.82 -1.73", "Ru 0.00 -1.64 -1.73"]}}, "lone_adatom": {"binding_against_the_free_atom_eV": {"r²SCAN+rVV10": 8.05, "RPBE": 7.21, "PBEsol": 8.62}, "in_r²SCAN+rVV10": {"each_atom's_nearest_in_the_slab_ang": ["Ru 2.38, Ru 2.38, Ru 2.39"], "heights_over_the_clean_slab's_highest_atom_but_H_ang": [1.79], "largest_move_of_a_slab_atom_but_H_ang": 0.13, "bader_charge_e": 0.88, "atoms'_Hirshfeld_moments_muB": [0.0], "moment_of_the_cell_muB": 0.0, "work_function_eV": 4.35}}, "free_atom's_unpaired_electrons": {"r²SCAN+rVV10": 3.0, "RPBE": 3.0, "PBEsol": 3.0}, "bulk_metal_cohesive_energy_eV": {"r²SCAN+rVV10": 8.31, "RPBE": 7.48, "PBEsol": 8.93}, "clean_slab_in_r²SCAN+rVV10": {"work_function_eV": 5.15}, "other_runs": "Those of the lone adatom, the clean slab and the other references are in this pair's record of two atoms, and each smaller cluster's in its own.", "run_times": ["search for a cluster's structures on the learned potential PET-MAD-S v1.6.0 (67 atoms): 569 s on 8 vCPUs (AMD EPYC).", "search for a cluster's structures on the learned potential PET-OMat-S v1.0.0 (67 atoms): 237 s on 8 vCPUs (AMD EPYC).", "r²SCAN+rVV10 points of a first look at a cluster (first steps chosen on PET-MAD-S v1.6.0, corrected to them), in the DFT code, 3 runs (67 atoms): 107 to 122 s each on 8 vCPUs (AMD EPYC).", "r²SCAN+rVV10 points of a first look at a cluster (first steps chosen on PET-OMat-S v1.0.0, corrected to them), in the DFT code, 4 runs (67 atoms): 80 to 127 s each on 8 vCPUs (AMD EPYC).", "r²SCAN+rVV10 points that relax a cluster, with the search for lower states (first steps chosen on PET-MAD-S v1.6.0, corrected to them), in the DFT code (67 atoms): 1,125 s on 16 vCPUs (AMD EPYC).", "RPBE points that relax a cluster, with the search for lower states (first steps chosen on PET-MAD-S v1.6.0, corrected to them), in the DFT code (67 atoms): 387 s on 16 vCPUs (AMD EPYC).", "PBEsol points that relax a cluster, with the search for lower states (first steps chosen on PET-MAD-S v1.6.0, corrected to them), in the DFT code (67 atoms): 353 s on 16 vCPUs (AMD EPYC).", "r²SCAN+rVV10 single points of a cluster lifted off its slab, with the search for lower states, in the DFT code (3 atoms): 792 s on 8 vCPUs (Intel Xeon)."]}